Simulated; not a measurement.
{"material": "Pnnm CaCl₂(110) on R-3m KSmS₂(10-14)", "family": "junctions of semiconductors and insulators", "design": {"substrate": "KSmS2", "film": "CaCl2", "fit": 1}, "method": "One abrupt interface between two stoichiometric slabs in vacuum, at 0 K, with the film strained to the substrate. Indices are on the axes of each space group's standard setting. Each crystal was relaxed beforehand in r²SCAN+rVV10 in VASP. The learned potential PET-MAD ranked its faces and endings, and with D3 chose the arrangement, and but for magnetic metals and some other magnets set the film's thinning and inner displacements and each slab's far face, which DFT holds as they are. r²SCAN+rVV10 in our DFT code (PAW, 480 eV, dipole correction) relaxed up to 6 Å on each side of the interface, and the same atoms of each slab alone, for up to three pairs of endings. The values are those of the pair with the highest work of separation less the cost of its two cuts, which is the potential's less what the bare slabs gain in DFT. Band edges are those of the unstrained bulk crystals in HSE06, plus any spin–orbit shift from r²SCAN in VASP, lined up by the atoms' potentials in each slab's middle, and followed to the interface along any field there.", "check_against_measurements": {"summary": "The valence offsets were compared with published measurements on 103 pairs, whatever face was measured, and the conduction offsets on 40, many of them derived from measured gaps. They were 0.91 and 0.93 eV off (root mean square). Half of the valence offsets were within 0.38 eV, but 19 missed by over 1 eV, and the worst by 3.9 eV. Sorted afterwards, those with a face that is said to be made neutral by a partly filled plane, or with a warning of a field, did no better than predicting no change, and those with a gap of over 6 eV were about 1.2 eV off. The work and the dipole are unchecked. About a fifth of the library was added after this comparison: most of its magnets, ordered alloys and semimetals, every crystal of over 24 atoms, and those with Pr, Nd or a noble gas.", "properties": {"valence offset": {"bar": "missed, with a mean error in a change of 0.92 eV, against a bar of 0.35 and 1.76 for predicting no change", "least_change_taken_as_resolved": "0.95 eV"}, "conduction offset": {"bar": "missed, with a mean error in a change of 0.70 eV, against a bar of 0.35 and 1.42 for predicting no change", "least_change_taken_as_resolved": "0.95 eV"}}}, "known_limit": "Where our DFT code holds a lanthanide's 4f shell in the core, it uses pslibrary's PAW files with an added f projector. That projector was set by agreement with VASP, so a repeat in VASP isn't wholly independent.", "warnings": ["The 4f electrons of Sm are held in the core, as for a trivalent atom, by pslibrary's PAW files with an added f projector that was set by agreement with VASP.", "Nothing tests how far the two crystals would react in time, or whether this interface could be grown. Other faces, endings or oxygen contents can give very different values."], "substrate": {"formula": "KSmS2", "space_group": "R-3m", "lattice_lengths_A": [4.114, 4.114, 21.859], "face": "(10-14)", "cells_in_the_ending": 1, "outer_planes_before_relaxing": "KSmS, S at 0.3 Å, KSmS at 3.1 Å", "on_the_relaxed_bare_face": "each element's outermost atom lies at a depth of 0.0 Å for S, 0.0 Å for K and 0.3 Å for Sm", "hse06_gap_eV": 3.09, "r2scan_rvv10_gap_without_spin_orbit_coupling_eV": 2.55, "spin_orbit_coupling_included": true, "bare_ionisation_energy_eV": 5.38, "bare_electron_affinity_eV": 2.29}, "film": {"formula": "CaCl2", "space_group": "Pnnm", "lattice_lengths_A": [6.204, 6.471, 4.142], "face": "(110)", "cells_in_the_ending": 1, "outer_planes_before_relaxing": "Cl, Ca₂Cl at 1.7 Å, Cl at 2.1 Å", "on_the_relaxed_bare_face": "each element's outermost atom lies at a depth of 0.0 Å for Cl and 1.6 Å for Ca", "note": "The lattice lengths are the unstrained crystal's, and the bare levels the strained film's.", "hse06_gap_eV": 7.04, "r2scan_rvv10_gap_without_spin_orbit_coupling_eV": 6.0, "spin_orbit_coupling_included": false, "bare_ionisation_energy_eV": 9.03, "bare_electron_affinity_eV": 1.98}, "fit": "1 cell of CaCl₂(110) on 1 of KSmS₂(10-14), with [001] along [1-210], in 35.8 Å² and 58 atoms; the film is strained by −0.7% and −3.0% in the plane and +0.1% along its normal", "values": {"valence_offset_eV": -2.09, "conduction_offset_eV": 1.86, "work_of_separation_J_per_m2": 0.58, "shortest_distance_across_A": 2.85, "interface_dipole_eV": 1.56, "alignment": "straddling (type I), with the lower conduction edge in KSmS₂ and the higher valence edge in KSmS₂"}, "standard_errors": {}, "definitions": {"valence_offset_eV": "The film's valence edge less the substrate's.", "conduction_offset_eV": "The film's conduction edge less the substrate's.", "work_of_separation_J_per_m2": "The energy to part the interface into two relaxed slabs, with the film still strained.", "shortest_distance_across_A": "The shortest distance between an atom of the substrate and one of the film.", "interface_dipole_eV": "How far joining raises the film's levels against the substrate's, from where a common vacuum level puts them."}, "search": ["the learned potential PET-MAD, with D3's dispersion, relaxed 32 placings, and has a work of separation of 0.60 J/m² for this one", "KSmS₂ ends, before relaxing and in one cell of its face, in KSmS, S at 0.3 Å, KSmS at 3.1 Å", "CaCl₂ ends, before relaxing and in one cell of its face, in Cl, Ca₂Cl at 1.7 Å, Cl at 2.1 Å", "the potential has no spin, and was given Y in place of Sm"], "other_endings": [], "bonding": "shortest distance across 2.85 Å (Ca–S, the film's atom first); contacts within 1.17 times their covalent radii and 0.7 Å of both atoms' shortest: Ca–S 2.8 per nm² at 2.85 Å, Cl–Sm 2.8 per nm² at 2.98 Å, Cl–K 5.6 per nm² at 3.11–3.12 Å", "structure": {"cell_A": [[4.114, 0.0, 0.0], [0.0, 8.698, 0.0], [0.0, 0.0, 56.0]], "symbols": "S K Sm S S K Sm S S K Sm S S K Sm S S K Sm S S K Sm S S K Sm S Cl Cl Ca Ca Cl Cl Cl Cl Ca Ca Cl Cl Cl Cl Ca Ca Cl Cl Cl Cl Ca Ca Cl Cl Cl Cl Ca Ca Cl Cl", "substrate_atoms": 28, "positions_from_the_learned_potential_A": [[2.06, 8.33, 7.46], [0.0, 5.79, 7.48], [0.0, 1.36, 7.83], [2.06, 3.27, 7.81], [4.11, 1.49, 10.47], [2.06, 7.68, 10.54], [2.06, 3.39, 10.55], [4.11, 5.24, 10.73], [2.06, 3.34, 13.31], [0.0, 0.91, 13.48], [0.0, 5.26, 13.48], [2.06, 7.18, 13.64], [4.11, 5.29, 16.3], [2.06, 2.86, 16.46], [2.06, 7.21, 16.46], [0.0, 0.43, 16.63], [2.06, 7.24, 19.28], [0.0, 4.81, 19.45], [0.0, 0.46, 19.45], [2.06, 2.38, 19.61], [0.01, 0.46, 22.18], [2.09, 6.7, 22.4], [2.06, 2.35, 22.35], [0.02, 4.25, 22.55], [2.08, 2.35, 25.01], [0.04, 8.53, 25.41], [0.02, 4.13, 25.26], [2.08, 5.9, 25.78], [2.13, 1.3, 48.54], [0.07, 6.7, 47.58], [2.13, 5.11, 46.75], [0.07, 0.75, 46.94], [0.07, 3.44, 46.31], [2.13, 0.27, 45.11], [2.13, 5.53, 44.11], [0.07, 2.45, 42.75], [2.13, 0.75, 42.38], [0.07, 5.09, 42.38], [0.07, 7.74, 42.0], [2.13, 4.82, 40.6], [2.13, 1.2, 39.67], [0.07, 6.98, 38.27], [2.13, 5.28, 37.89], [0.07, 0.93, 37.89], [0.07, 3.58, 37.52], [2.13, 0.66, 36.11], [2.13, 5.74, 35.19], [0.07, 2.82, 33.78], [2.13, 1.11, 33.41], [0.07, 5.46, 33.41], [0.07, 8.11, 33.03], [2.13, 5.16, 31.58], [2.11, 1.82, 30.81], [0.03, 7.07, 29.59], [2.09, 5.64, 28.64], [0.05, 1.07, 29.25], [0.02, 3.72, 28.14], [2.11, 0.34, 27.68]], "relaxed_positions_A": [[2.06, 8.33, 7.46], [0.0, 5.79, 7.48], [0.0, 1.36, 7.83], [2.06, 3.27, 7.81], [4.11, 1.49, 10.47], [2.06, 7.68, 10.54], [2.06, 3.39, 10.55], [4.11, 5.24, 10.73], [2.06, 3.34, 13.31], [0.0, 0.91, 13.48], [0.0, 5.26, 13.48], [2.06, 7.18, 13.64], [4.11, 5.29, 16.3], [2.06, 2.86, 16.46], [2.06, 7.21, 16.46], [0.0, 0.43, 16.63], [2.06, 7.24, 19.28], [0.0, 4.81, 19.45], [0.0, 0.46, 19.45], [2.06, 2.38, 19.61], [0.01, 0.44, 22.26], [2.07, 6.73, 22.49], [2.07, 2.36, 22.41], [0.01, 4.32, 22.59], [2.07, 2.37, 25.13], [0.03, 8.58, 25.5], [0.02, 4.2, 25.34], [2.08, 6.02, 25.9], [2.1, 1.29, 48.64], [0.04, 6.69, 47.68], [2.1, 5.11, 46.85], [0.04, 0.74, 47.05], [0.04, 3.43, 46.41], [2.1, 0.27, 45.21], [2.1, 5.53, 44.21], [0.04, 2.44, 42.86], [2.1, 0.74, 42.48], [0.04, 5.09, 42.48], [0.04, 7.74, 42.11], [2.1, 4.82, 40.7], [2.1, 1.2, 39.78], [0.04, 6.98, 38.37], [2.1, 5.27, 38.0], [0.04, 0.92, 38.0], [0.04, 3.57, 37.62], [2.1, 0.65, 36.22], [2.1, 5.73, 35.29], [0.04, 2.81, 33.89], [2.1, 1.11, 33.51], [0.04, 5.46, 33.51], [0.04, 8.1, 33.14], [2.1, 5.18, 31.68], [2.09, 1.81, 30.92], [0.03, 7.14, 29.69], [2.09, 5.72, 28.74], [0.04, 1.14, 29.33], [0.03, 3.79, 28.29], [2.09, 0.4, 27.78]], "largest_force_eV_per_A": 0.036}, "run_times": ["structure search with the learned potential PET-MAD and D3 (58 atoms): 87 s on 16 vCPUs (AMD EPYC).", "r²SCAN+rVV10 potentials and edges of a bulk crystal in our DFT code, 2 runs (4 to 6 atoms): 4 to 5 s each on 16 vCPUs (AMD EPYC).", "HSE06 band edges of a bulk crystal in our DFT code (4 atoms): 26 s on 16 vCPUs (Intel Xeon).", "HSE06 band edges of a bulk crystal in our DFT code (6 atoms): 8 s on 16 vCPUs (AMD EPYC).", "r²SCAN+rVV10 relaxation of a slab in our DFT code, 3 runs (28 to 58 atoms): 18 to 80 s each on 16 vCPUs (AMD EPYC).", "r²SCAN+rVV10 single point of a slab in our DFT code, 3 runs (28 to 58 atoms): 15 to 46 s each on 16 vCPUs (AMD EPYC)."]}